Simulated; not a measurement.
{"material": "R3m BaTiO₃(11-20) on F-43m InSb(110)", "family": "junctions of semiconductors and insulators", "design": {"substrate": "InSb", "film": "BaTiO3 R3m", "fit": 1}, "method": "One abrupt interface between two stoichiometric slabs in vacuum, at 0 K, with the film strained to the substrate. Indices are on the axes of each space group's standard setting. Each crystal was relaxed beforehand in r²SCAN+rVV10 in VASP. The learned potential PET-MAD ranked its faces and endings, and with D3 chose the arrangement, and but for magnetic metals and some other magnets set the film's thinning and inner displacements and each slab's far face, which DFT holds as they are. r²SCAN+rVV10 in our DFT code (PAW, 480 eV, dipole correction) relaxed up to 6 Å on each side of the interface, and the same atoms of each slab alone, for up to three pairs of endings. The values are those of the pair with the highest work of separation less the cost of its two cuts, which is the potential's less what the bare slabs gain in DFT. Band edges are those of the unstrained bulk crystals in HSE06, plus any spin–orbit shift from r²SCAN in VASP, lined up by the atoms' potentials in each slab's middle, and followed to the interface along any field there.", "check_against_measurements": {"summary": "The valence offsets were compared with published measurements on 103 pairs, whatever face was measured, and the conduction offsets on 40, many of them derived from measured gaps. They were 0.91 and 0.93 eV off (root mean square). Half of the valence offsets were within 0.38 eV, but 19 missed by over 1 eV, and the worst by 3.9 eV. Sorted afterwards, those with a face that is said to be made neutral by a partly filled plane, or with a warning of a field, did no better than predicting no change, and those with a gap of over 6 eV were about 1.2 eV off. The work and the dipole are unchecked. About a fifth of the library was added after this comparison: most of its magnets, ordered alloys and semimetals, every crystal of over 24 atoms, and those with Pr, Nd or a noble gas.", "properties": {"valence offset": {"bar": "missed, with a mean error in a change of 0.92 eV, against a bar of 0.35 and 1.76 for predicting no change", "least_change_taken_as_resolved": "0.95 eV"}, "conduction offset": {"bar": "missed, with a mean error in a change of 0.70 eV, against a bar of 0.35 and 1.42 for predicting no change", "least_change_taken_as_resolved": "0.95 eV"}}}, "known_limit": "Our DFT code often warns that a k-mesh, which is shifted off Γ, lacks the crystal's symmetry. For 107 bulk crystals with that warning, the HSE06 gaps were within 0.1 eV of VASP's. Its effect on the slabs is untested.", "warnings": ["Nothing tests how far the two crystals would react in time, or whether this interface could be grown. Other faces, endings or oxygen contents can give very different values."], "caution": "Some of these results are doubtful; see the notes after them.", "substrate": {"formula": "InSb", "space_group": "F-43m", "lattice_lengths_A": [6.528, 6.528, 6.528], "face": "(110)", "cells_in_the_ending": 1, "outer_planes_before_relaxing": "InSb, InSb at 2.3 Å", "on_the_relaxed_bare_face": "each element's outermost atom lies at a depth of 0.0 Å for Sb and 0.8 Å for In", "hse06_gap_eV": 0.09, "r2scan_rvv10_gap_without_spin_orbit_coupling_eV": 0.09, "spin_orbit_coupling_included": true, "bare_ionisation_energy_eV": 4.59, "bare_electron_affinity_eV": 4.5}, "film": {"formula": "BaTiO3", "space_group": "R3m", "lattice_lengths_A": [5.654, 5.654, 6.944], "face": "(11-20)", "cells_in_the_ending": 1, "outer_planes_before_relaxing": "O, BaTiO at 1.4 Å, O₂ at 2.8 Å (the cut goes through a plane of O₂, and leaves it partly filled, with O)", "on_the_relaxed_bare_face": "each element's outermost atom lies at a depth of 0.0 Å for O, 1.0 Å for Ba and 1.2 Å for Ti", "note": "The lattice lengths are the unstrained crystal's, and the bare levels the strained film's.", "hse06_gap_eV": 3.67, "r2scan_rvv10_gap_without_spin_orbit_coupling_eV": 2.6, "spin_orbit_coupling_included": true, "bare_ionisation_energy_eV": 7.08, "bare_electron_affinity_eV": 3.41}, "fit": "4 cells of BaTiO₃(11-20) on 3 of InSb(110), with [1-10-1] along [1-1-2], in 90.4 Å² and 200 atoms; the film is strained by +0.0% and −0.3% in the plane and +0.5% along its normal", "values": {"valence_offset_eV": -3.14, "conduction_offset_eV": 0.44, "work_of_separation_J_per_m2": 0.6, "shortest_distance_across_A": 2.13, "interface_dipole_eV": -0.65, "alignment": "straddling (type I), with the lower conduction edge in InSb and the higher valence edge in InSb"}, "standard_errors": {}, "definitions": {"valence_offset_eV": "The film's valence edge less the substrate's.", "conduction_offset_eV": "The film's conduction edge less the substrate's.", "work_of_separation_J_per_m2": "The energy to part the interface into two relaxed slabs, with the film still strained.", "shortest_distance_across_A": "The shortest distance between an atom of the substrate and one of the film.", "interface_dipole_eV": "How far joining raises the film's levels against the substrate's, from where a common vacuum level puts them."}, "search": ["the learned potential PET-MAD, with D3's dispersion, relaxed 32 placings, and has a work of separation of 0.62 J/m² for this one", "InSb ends, before relaxing and in one cell of its face, in InSb, InSb at 2.3 Å", "BaTiO₃ ends, before relaxing and in one cell of its face, in O, BaTiO at 1.4 Å, O₂ at 2.8 Å (the cut goes through a plane of O₂, and leaves it partly filled, with O)"], "other_endings": [], "bonding": "shortest distance across 2.13 Å (O–In, the film's atom first); contacts within 1.17 times their covalent radii and 0.7 Å of both atoms' shortest: O–In 2.2 per nm² at 2.13–2.17 Å, Ba–Sb 4.4 per nm² at 3.53–4.02 Å, Ba–In 1.1 per nm² at 4.01 Å", "structure": {"cell_A": [[4.616, 6.528, 0.0], [-9.231, 6.528, 0.0], [0.0, 0.0, 56.0]], "symbols": "In Sb In Sb In Sb In Sb In Sb In Sb In Sb In Sb In Sb In Sb In Sb In Sb In Sb In Sb In Sb In Sb In Sb In Sb In Sb In Sb In Sb In Sb In Sb In Sb In Sb In Sb In Sb In Sb In Sb In Sb O Ba Ti O O O Ba Ti O O O Ba Ti O O O Ba Ti O O O Ba Ti O O O Ba Ti O O O Ba Ti O O O Ba Ti O O O Ba Ti O O O Ba Ti O O O Ba Ti O O O Ba Ti O O O Ba Ti O O O Ba Ti O O O Ba Ti O O O Ba Ti O O O Ba Ti O O O Ba Ti O O O Ba Ti O O O Ba Ti O O O Ba Ti O O O Ba Ti O O O Ba Ti O O O Ba Ti O O O Ba Ti O O O Ba Ti O O O Ba Ti O O O Ba Ti O O", "substrate_atoms": 60, "positions_from_the_learned_potential_A": [[-2.31, 10.26, 7.6], [-4.62, 11.63, 6.78], [-4.61, 6.47, 9.28], [-2.3, 8.11, 9.38], [-2.31, 9.79, 11.65], [-4.62, 11.42, 11.65], [-4.62, 6.53, 13.96], [-2.31, 8.16, 13.96], [-2.31, 9.79, 16.27], [-4.62, 11.42, 16.27], [-4.62, 6.53, 18.57], [-2.31, 8.16, 18.57], [-2.31, 9.79, 20.88], [-4.62, 11.42, 20.88], [-4.62, 6.53, 23.19], [-2.31, 8.16, 23.19], [-2.21, 9.79, 25.5], [-4.66, 11.13, 25.23], [-4.63, 6.75, 27.72], [-2.4, 8.52, 27.99], [2.3, 3.73, 7.6], [0.0, 5.1, 6.78], [-4.61, 13.0, 9.28], [-6.92, 8.11, 9.38], [2.31, 3.26, 11.65], [-0.0, 4.9, 11.65], [0.0, 0.0, 13.96], [-6.92, 8.16, 13.96], [-6.92, 9.79, 16.27], [-0.0, 4.9, 16.27], [0.0, 0.0, 18.57], [-6.92, 8.16, 18.57], [2.31, 3.26, 20.88], [-0.0, 4.9, 20.88], [0.0, 0.0, 23.19], [-6.92, 8.16, 23.19], [2.14, 3.18, 25.57], [-0.01, 5.01, 25.57], [-0.05, 0.16, 26.97], [-7.08, 8.11, 27.91], [-2.31, 3.73, 7.6], [-4.62, 5.1, 6.78], [0.01, 6.47, 9.28], [2.31, 8.11, 9.38], [-2.31, 3.26, 11.65], [-4.62, 4.9, 11.65], [0.0, 6.53, 13.96], [-2.31, 1.63, 13.96], [-2.31, 3.26, 16.27], [-4.62, 4.9, 16.27], [0.0, 6.53, 18.57], [2.31, 8.16, 18.57], [-2.31, 3.26, 20.88], [-4.62, 4.9, 20.88], [0.0, 6.53, 23.19], [-2.31, 1.63, 23.19], [-2.24, 3.28, 25.5], [-4.55, 4.93, 25.53], [0.04, 7.06, 27.61], [-2.08, 1.79, 27.85], [-4.59, 10.58, 49.22], [-4.59, 13.01, 48.18], [-3.62, 9.87, 47.96], [-2.16, 11.32, 48.04], [-4.53, 10.54, 46.55], [-2.15, 8.86, 46.7], [-2.3, 11.37, 45.19], [-1.26, 8.11, 45.24], [-9.15, 6.51, 45.23], [-2.22, 8.92, 43.82], [-4.53, 10.55, 43.79], [-4.64, 13.01, 42.38], [-3.57, 9.74, 42.38], [-6.85, 4.89, 42.38], [-4.53, 10.55, 40.98], [-2.22, 8.91, 40.95], [-2.33, 11.38, 39.54], [-1.26, 8.11, 39.54], [-9.16, 6.52, 39.54], [-2.22, 8.92, 38.14], [-4.53, 10.55, 38.11], [-4.64, 13.01, 36.7], [-3.57, 9.74, 36.7], [-6.85, 4.89, 36.7], [-4.57, 10.56, 35.31], [-2.27, 8.95, 35.23], [-2.32, 11.36, 33.87], [-1.3, 8.14, 33.81], [-9.15, 6.5, 33.84], [-2.14, 8.91, 32.37], [-4.53, 10.55, 32.54], [-9.22, 6.52, 30.97], [-3.69, 9.87, 31.01], [-6.87, 4.87, 31.04], [-4.71, 10.7, 29.87], [0.02, 7.31, 49.22], [0.02, 9.75, 48.18], [0.99, 6.61, 47.96], [2.46, 8.05, 48.04], [0.09, 7.27, 46.55], [2.46, 5.6, 46.7], [2.31, 8.11, 45.19], [3.36, 4.85, 45.24], [-4.54, 3.24, 45.23], [2.4, 5.65, 43.82], [0.09, 7.28, 43.79], [-0.02, 9.74, 42.38], [1.05, 6.47, 42.38], [-2.24, 1.62, 42.38], [0.09, 7.28, 40.98], [2.4, 5.65, 40.95], [2.29, 8.11, 39.54], [3.35, 4.84, 39.54], [-4.55, 3.26, 39.54], [2.4, 5.65, 38.14], [0.09, 7.28, 38.11], [-0.02, 9.74, 36.7], [1.05, 6.47, 36.7], [-2.24, 1.62, 36.7], [0.08, 7.28, 35.33], [2.38, 5.66, 35.22], [2.3, 8.11, 33.91], [3.4, 4.83, 33.86], [-4.54, 3.26, 33.89], [2.46, 5.61, 32.35], [0.06, 7.27, 32.52], [0.01, 9.74, 30.55], [1.06, 6.56, 31.24], [2.36, 8.07, 31.13], [0.13, 7.02, 29.77], [-6.9, 7.31, 49.22], [-6.9, 9.75, 48.18], [-5.93, 6.61, 47.96], [-4.46, 8.05, 48.04], [-6.83, 7.27, 46.55], [-4.46, 5.6, 46.7], [-4.61, 8.11, 45.19], [-3.57, 4.85, 45.24], [-6.84, 9.77, 45.23], [-4.53, 5.65, 43.82], [-6.83, 7.28, 43.79], [-6.94, 9.74, 42.38], [-5.88, 6.47, 42.38], [-4.55, 8.15, 42.38], [-6.84, 7.28, 40.98], [-4.53, 5.65, 40.95], [-4.64, 8.11, 39.54], [-3.57, 4.84, 39.54], [-6.85, 9.78, 39.54], [-4.53, 5.65, 38.14], [-6.83, 7.28, 38.11], [-6.94, 9.74, 36.7], [-5.88, 6.47, 36.7], [-4.55, 8.15, 36.7], [-6.84, 7.28, 35.28], [-4.55, 5.66, 35.26], [-4.63, 8.11, 33.86], [-3.54, 4.79, 33.93], [-6.86, 9.78, 33.84], [-4.56, 5.63, 32.44], [-6.9, 7.33, 32.27], [-6.91, 9.75, 31.03], [-5.66, 6.32, 31.15], [-4.54, 8.18, 31.07], [-4.73, 5.84, 29.63], [-2.29, 4.05, 49.22], [-2.29, 6.48, 48.18], [-1.31, 3.34, 47.96], [0.15, 4.79, 48.04], [-2.22, 4.01, 46.55], [0.15, 2.33, 46.7], [0.0, 4.84, 45.19], [1.05, 1.59, 45.24], [-2.23, 6.51, 45.23], [0.09, 2.39, 43.82], [-2.22, 4.02, 43.79], [-2.33, 6.48, 42.38], [-1.26, 3.21, 42.38], [0.07, 4.89, 42.38], [-2.22, 4.02, 40.98], [0.09, 2.39, 40.95], [-0.02, 4.85, 39.54], [1.05, 1.58, 39.54], [-2.24, 6.52, 39.54], [0.09, 2.39, 38.14], [-2.22, 4.02, 38.11], [-2.33, 6.48, 36.7], [-1.26, 3.21, 36.7], [0.07, 4.89, 36.7], [-2.26, 4.04, 35.31], [0.06, 2.39, 35.23], [-0.0, 4.85, 33.93], [1.06, 1.57, 33.82], [-2.26, 6.53, 33.84], [0.09, 2.32, 32.42], [-2.26, 4.05, 32.57], [-2.32, 6.49, 30.88], [-1.31, 3.38, 31.18], [0.13, 4.74, 31.18], [-2.23, 4.07, 29.89]], "relaxed_positions_A": [[-2.31, 10.26, 7.6], [-4.62, 11.63, 6.78], [-4.61, 6.47, 9.28], [-2.3, 8.11, 9.38], [-2.31, 9.79, 11.65], [-4.62, 11.42, 11.65], [-4.62, 6.53, 13.96], [-2.31, 8.16, 13.96], [-2.31, 9.79, 16.27], [-4.62, 11.42, 16.27], [-4.62, 6.53, 18.57], [-2.31, 8.16, 18.57], [-2.31, 9.79, 20.88], [-4.62, 11.42, 20.88], [-4.62, 6.53, 23.19], [-2.31, 8.16, 23.19], [-2.2, 9.79, 25.49], [-4.66, 11.11, 25.23], [-4.62, 6.75, 27.71], [-2.41, 8.54, 27.98], [2.3, 3.73, 7.6], [0.0, 5.1, 6.78], [-4.61, 13.0, 9.28], [-6.92, 8.11, 9.38], [2.31, 3.26, 11.65], [0.0, 4.9, 11.65], [0.0, 0.0, 13.96], [-6.92, 8.16, 13.96], [-6.92, 9.79, 16.27], [0.0, 4.9, 16.27], [0.0, 0.0, 18.57], [-6.92, 8.16, 18.57], [2.31, 3.26, 20.88], [0.0, 4.9, 20.88], [0.0, 0.0, 23.19], [-6.92, 8.16, 23.19], [2.13, 3.18, 25.58], [-0.01, 5.03, 25.59], [-0.05, 0.14, 26.96], [-7.09, 8.09, 27.92], [-2.31, 3.73, 7.6], [-4.62, 5.1, 6.78], [0.01, 6.47, 9.28], [2.31, 8.11, 9.38], [-2.31, 3.26, 11.65], [-4.62, 4.9, 11.65], [0.0, 6.53, 13.96], [-2.31, 1.63, 13.96], [-2.31, 3.26, 16.27], [-4.62, 4.9, 16.27], [0.0, 6.53, 18.57], [2.31, 8.16, 18.57], [-2.31, 3.26, 20.88], [-4.62, 4.9, 20.88], [0.0, 6.53, 23.19], [-2.31, 1.63, 23.19], [-2.22, 3.28, 25.48], [-4.54, 4.92, 25.53], [0.04, 7.1, 27.6], [-2.05, 1.8, 27.85], [-4.59, 10.59, 49.21], [-4.59, 13.02, 48.18], [-3.62, 9.88, 47.96], [-2.15, 11.32, 48.04], [-4.52, 10.55, 46.55], [-2.15, 8.87, 46.69], [-2.3, 11.38, 45.18], [-1.26, 8.12, 45.23], [-9.15, 6.52, 45.23], [-2.22, 8.92, 43.81], [-4.52, 10.56, 43.78], [-4.63, 13.02, 42.37], [-3.57, 9.75, 42.37], [-6.85, 4.9, 42.38], [-4.53, 10.56, 40.97], [-2.22, 8.92, 40.94], [-2.33, 11.39, 39.53], [-1.26, 8.12, 39.53], [-9.16, 6.53, 39.54], [-2.22, 8.92, 38.13], [-4.52, 10.56, 38.1], [-4.63, 13.02, 36.7], [-3.57, 9.75, 36.7], [-6.85, 4.9, 36.7], [-4.57, 10.57, 35.32], [-2.26, 8.96, 35.23], [-2.32, 11.38, 33.86], [-1.29, 8.15, 33.81], [-9.16, 6.5, 33.85], [-2.15, 8.92, 32.38], [-4.54, 10.57, 32.54], [-9.21, 6.54, 30.97], [-3.69, 9.9, 31.01], [-6.89, 4.89, 31.04], [-4.72, 10.71, 29.88], [0.02, 7.32, 49.21], [0.02, 9.76, 48.18], [1.0, 6.62, 47.96], [2.46, 8.06, 48.04], [0.09, 7.28, 46.55], [2.46, 5.61, 46.69], [2.31, 8.12, 45.18], [3.36, 4.86, 45.23], [-4.53, 3.25, 45.23], [2.4, 5.66, 43.81], [0.09, 7.29, 43.78], [-0.02, 9.75, 42.37], [1.05, 6.48, 42.37], [-2.24, 1.63, 42.38], [0.09, 7.29, 40.97], [2.4, 5.66, 40.94], [2.29, 8.12, 39.53], [3.36, 4.85, 39.53], [-4.54, 3.26, 39.54], [2.4, 5.66, 38.13], [0.09, 7.29, 38.1], [-0.02, 9.75, 36.7], [1.05, 6.48, 36.7], [-2.24, 1.63, 36.7], [0.07, 7.3, 35.33], [2.38, 5.67, 35.23], [2.31, 8.12, 33.9], [3.4, 4.84, 33.86], [-4.54, 3.27, 33.89], [2.45, 5.62, 32.36], [0.05, 7.29, 32.52], [-0.01, 9.77, 30.58], [1.07, 6.61, 31.23], [2.34, 8.07, 31.15], [0.13, 7.02, 29.77], [-6.9, 7.32, 49.21], [-6.9, 9.76, 48.18], [-5.93, 6.62, 47.96], [-4.46, 8.06, 48.04], [-6.83, 7.28, 46.55], [-4.46, 5.61, 46.69], [-4.61, 8.12, 45.18], [-3.56, 4.86, 45.23], [-6.84, 9.78, 45.23], [-4.53, 5.66, 43.81], [-6.83, 7.29, 43.78], [-6.94, 9.75, 42.37], [-5.88, 6.48, 42.37], [-4.54, 8.16, 42.38], [-6.83, 7.29, 40.97], [-4.52, 5.66, 40.94], [-4.63, 8.12, 39.53], [-3.57, 4.85, 39.53], [-6.85, 9.79, 39.54], [-4.53, 5.66, 38.13], [-6.83, 7.29, 38.1], [-6.94, 9.75, 36.7], [-5.88, 6.48, 36.7], [-4.54, 8.16, 36.7], [-6.84, 7.29, 35.28], [-4.55, 5.67, 35.26], [-4.63, 8.13, 33.86], [-3.53, 4.8, 33.93], [-6.86, 9.79, 33.85], [-4.56, 5.65, 32.43], [-6.91, 7.35, 32.3], [-6.92, 9.77, 31.03], [-5.65, 6.36, 31.15], [-4.57, 8.19, 31.08], [-4.74, 5.85, 29.64], [-2.28, 4.06, 49.21], [-2.28, 6.49, 48.18], [-1.31, 3.35, 47.96], [0.15, 4.8, 48.04], [-2.22, 4.02, 46.55], [0.16, 2.34, 46.69], [0.01, 4.85, 45.18], [1.05, 1.59, 45.23], [-2.23, 6.52, 45.23], [0.09, 2.4, 43.81], [-2.22, 4.03, 43.78], [-2.33, 6.49, 42.37], [-1.26, 3.22, 42.37], [0.07, 4.9, 42.38], [-2.22, 4.03, 40.97], [0.09, 2.4, 40.94], [-0.02, 4.86, 39.53], [1.05, 1.59, 39.53], [-2.24, 6.53, 39.54], [0.09, 2.4, 38.13], [-2.22, 4.03, 38.1], [-2.33, 6.49, 36.7], [-1.26, 3.22, 36.7], [0.07, 4.9, 36.7], [-2.27, 4.06, 35.32], [0.05, 2.41, 35.24], [-0.0, 4.86, 33.91], [1.06, 1.59, 33.82], [-2.27, 6.54, 33.85], [0.08, 2.33, 32.44], [-2.25, 4.06, 32.58], [-2.31, 6.51, 30.88], [-1.31, 3.41, 31.16], [0.11, 4.73, 31.17], [-2.28, 4.11, 29.92]], "largest_force_eV_per_A": 0.016}, "notes_on_the_results": {"warnings": ["r²SCAN inverts InSb's bands, at least with spin–orbit coupling, so its shifts are those of its p and s levels at Γ, which were told apart once beforehand. Its edges are less sure for that.", "BaTiO₃'s bare levels, and so the dipole, are those of its partly filled plane, and may be far from a real surface's. So may the line-up, where the crystals hardly bond.", "The joined cell has rearranged, moving an atom of O in BaTiO₃ by 2.5 Å, and another search could end elsewhere."]}, "run_times": ["structure search with the learned potential PET-MAD and D3 (200 atoms): 521 s on 16 vCPUs (AMD EPYC).", "r²SCAN+rVV10 potentials and edges of a bulk crystal in our DFT code, 2 runs (2 to 5 atoms): 5 to 8 s each on 16 vCPUs (AMD EPYC, Intel Xeon).", "HSE06 band edges of a bulk crystal in our DFT code, 2 runs (2 to 5 atoms): 6 s each on 16 vCPUs (AMD EPYC).", "r²SCAN+rVV10 relaxation of a slab in our DFT code, 3 runs (60 to 200 atoms): 70 to 1,133 s each on 16 vCPUs (AMD EPYC).", "r²SCAN+rVV10 single point of a slab in our DFT code, 3 runs (60 to 200 atoms): 51 to 362 s each on 16 vCPUs (AMD EPYC)."]}